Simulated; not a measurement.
{"formula": "Gd2ThP3", "space_group": "Immm", "property": "plasma frequency and Fermi velocity", "method": {"name": "r²SCAN", "program": "The DFT code and BoltzTraP2 26.3.1", "known_error": "In our tests on 28 metals, its plasma frequencies missed the measured ones by 13% in the median and were mostly too high, most of all in the magnets Fe and FeSn, at 1.7 and 2.6 times the measured."}, "notes": ["BoltzTraP2 interpolated the bands from 1528 irreducible k-points. The sums over the Fermi surface are at 300 K, without spin–orbit coupling, averaged over magnetic domains. The plasma frequency is Drude's, unscreened. All electrons are taken to have one mean free path λ, which isn't calculated. Correlations that make electrons heavier are left out.", "These are the figures of the magnetic order that is given, and can change much with that order.", "The remaining notes are on the crystal's structure and ground state.", "r²SCAN can choose the wrong magnetic order in a metal."], "structure": {"cell": {"a": 4.098, "b": 5.79, "c": 12.261}, "sites": [["Gd", "4i", 0, 0, 0.3331], ["Th", "2a", 0, 0, 0], ["P", "2d", 0.5, 0, 0.5], ["P", "4j", 0.5, 0, 0.1682]], "relaxed_in": "r²SCAN", "starting_structure": "a guess, made by putting other elements into another crystal's structure, and relaxing or resizing it with learned potentials"}, "values": {"plasma_frequency_eV": 3.66, "rms_fermi_velocity_1e5_m_per_s": 6.76, "resistivity_times_mean_free_path_1e-16_ohm_m2": 25.5, "lowest_plasma_frequency_eV": 3.18, "highest_plasma_frequency_eV": 3.95, "resistivity_times_mean_free_path_along_best_axis_1e-16_ohm_m2": 22.2, "resistivity_times_mean_free_path_along_worst_axis_1e-16_ohm_m2": 31.6}, "ground_state": {"method": "r²SCAN", "program": "dft", "energy_above_hull_meV_per_atom": 0, "magnetic_order": "antiferromagnetic"}, "notes_on_the_results": {"notes": ["The plasma frequency is 3.95 eV along c, 3.79 along a and 3.18 along b, with a root mean square of 3.66. On their own k-mesh, these sums have 0.27 states per eV and atom at the Fermi level.", "The resistivity times λ is 22.2 × 10⁻¹⁶ Ω m² along c, 24.4 along a and 31.6 along b, with a harmonic mean of 25.5."]}, "run_times": {"this_property": ["r²SCAN single point with band energies, 8 runs (12 atoms, 288 k-points, spin-polarised): from 26 s (bands at 320 k-points) to 1.8 min (bands at 764 k-points) on 16 vCPUs, summing to 7.4 min.", "BoltzTraP2, band interpolation and Boltzmann transport, 4 runs (12 atoms, 8 bands): from 7 s (82 irreducible k-points) to 16 s (1,528 irreducible k-points) on 4 vCPUs (AMD EPYC), summing to 39 s.", "Together these used 2.0 vCPU-hours."]}}